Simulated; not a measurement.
{"material": "Pm-3m ScRh₃(111) on P3₂21 SiO₂(10-10)", "family": "metals on semiconductors and insulators", "design": {"substrate": "SiO2", "film": "ScRh3", "fit": 1}, "method": "One abrupt interface between two stoichiometric slabs in vacuum, at 0 K, with the film strained to the substrate. Indices are on the axes of each space group's standard setting. Each crystal was relaxed beforehand in r²SCAN+rVV10 in VASP. The learned potential PET-MAD ranked its faces and endings, and with D3 chose the arrangement, and but for magnetic metals and some other magnets set the film's thinning and inner displacements and each slab's far face, which DFT holds as they are. r²SCAN+rVV10 in our DFT code (PAW, 480 eV, dipole correction) relaxed up to 6 Å on each side of the interface, and the same atoms of each slab alone, for up to three pairs of endings. The values are those of the pair with the highest work of separation less the cost of its two cuts, which is the potential's less what the bare slabs gain in DFT. That pair's bare substrate is then looked up in a table, made once beforehand, of the slabs that this library's calculations relaxed for the same cut of that face. The lowest in the same cell and on the same k-mesh is taken, unless one on another mesh, or in a smaller cell that tiles this one, is clearly lower. Any with more paired anions is passed over. The table's slab is run as it stands, in this cell and on this k-mesh, and here it's 0.68 J/m² lower than the search's own. So the work of separation, the substrate's bare levels and the dipole are that slab's. The bare film is the search's own, and may not be its lowest. The field that carries the joined cell's band edges to the interface is still fitted with the search's own slab. Band edges are those of the unstrained bulk crystals in HSE06, plus any spin–orbit shift, lined up by the atoms' potentials in each slab's middle, and followed to the interface along any field there.", "check_against_measurements": {"summary": "The barriers were compared with published measurements on 249 pairs, whatever face was measured and with a pair's two barriers related by its measured gap, and were 0.45 eV off for electrons and 0.53 for holes (root mean square), with the largest misses on wide gaps. Their differences between two substrates under one metal beat predicting none, though for electrons only narrowly without the gaps of over 5 eV, but those between two metals on one substrate didn't: they were 0.44 eV off against 0.38, though 70% of those measured at 0.2 eV or more had the right sign. The works were compared with those of 62 pairs, mostly from liquid drops on ceramics or glass and then raised by 28% (the median by which the solid metals' calculated surface energies exceed their liquids' measured surface tensions), and were 0.76 J/m² too high on average, most of all on nitrides, SiC and diamond, and their differences were worse than predicting none (1.04 against 0.54 J/m²). The dipole is unchecked. Where two metals' barriers were calculated to differ by 0.65 eV or more, the measured difference was typically a third of that, so a ranking of metals is the calculation's, and may not hold in real contacts. The 25 electron barriers that were calculated at 0.6 eV or less, with 1.5 eV or more for holes, were 0.5 eV too low on average. About a fifth of the library was added after this comparison: most of its magnets, ordered alloys and semimetals, every crystal of over 24 atoms, and those with Pr, Nd or a noble gas. Eleven electron barriers with those metals, seven of them Cr's, were then 0.77 eV off, or 0.43 without Cr on BN, which was 2.2 eV too low. Three more were stopped unfinished.", "properties": {"electron barrier": {"bar": "missed, with an error in a change of substrate of 0.63 eV, against a bar of 0.40 and 1.31 for predicting no change", "least_change_taken_as_resolved": "0.65 eV"}, "hole barrier": {"bar": "missed, with an error in a change of substrate of 0.80 eV, against a bar of 0.40 and 1.71 for predicting no change", "least_change_taken_as_resolved": "0.8 eV"}}, "failed": {"a barrier's change between two metals on one substrate": "an error of 0.44 eV, against a bar of 0.40 and 0.38 for predicting no change", "work of separation": "an error in a change of 1.04 J/m², against a bar of 0.45 and 0.54 for predicting no change"}}, "known_limit": "Against measurements of liquid metals on crystals with a gap, this method's works of separation did worse than predicting no change. They are those of ideal, clean faces, and can be many times the measured ones, above all on diamond, SiC and nitrides.", "warnings": ["Nothing tests how far the two crystals would react in time, or whether this interface could be grown. Other faces, endings or oxygen contents can give very different values."], "caution": "Some of these results are doubtful; see the notes after them.", "substrate": {"formula": "SiO2", "space_group": "P3_221", "lattice_lengths_A": [4.874, 4.874, 5.383], "face": "(10-10)", "cells_in_the_ending": 1, "outer_planes_before_relaxing": "O, SiO at 0.7 Å, SiO at 1.2 Å, O at 1.9 Å", "on_the_relaxed_bare_face": "each element's outermost atom lies at a depth of 0.0 Å for O and 0.6 Å for Si", "hse06_gap_eV": 7.86, "r2scan_rvv10_gap_without_spin_orbit_coupling_eV": 6.59, "spin_orbit_coupling_included": false, "bare_ionisation_energy_eV": 9.02, "bare_electron_affinity_eV": 1.15}, "film": {"formula": "ScRh3", "space_group": "Pm-3m", "lattice_lengths_A": [3.891, 3.891, 3.891], "face": "(111)", "cells_in_the_ending": 1, "outer_planes_before_relaxing": "ScRh₃, ScRh₃ at 2.2 Å", "on_the_relaxed_bare_face": "each element's outermost atom lies at a depth of 0.0 Å for Sc and 0.1 Å for Rh", "note": "The lattice lengths are the unstrained crystal's, and the bare levels the strained film's.", "bare_work_function_eV": 4.33}, "fit": "2 cells of ScRh₃(111) on 2 of SiO₂(10-10), with [10-1] along [0001], in 52.5 Å² and 138 atoms; the film is strained by +2.3% and −2.2% in the plane and +0.2% along its normal", "values": {"electron_barrier_eV": 3.67, "hole_barrier_eV": 4.2, "work_of_separation_J_per_m2": 2.39, "shortest_distance_across_A": 2.04, "interface_dipole_eV": -0.49}, "standard_errors": {}, "definitions": {"electron_barrier_eV": "The substrate's conduction edge less the Fermi level.", "hole_barrier_eV": "The Fermi level less the substrate's valence edge.", "work_of_separation_J_per_m2": "The energy to part the interface into two relaxed slabs, with the film still strained.", "shortest_distance_across_A": "The shortest distance between an atom of the substrate and one of the film.", "interface_dipole_eV": "How far joining raises the film's levels against the substrate's, from where a common vacuum level puts them."}, "search": ["the learned potential PET-MAD, with D3's dispersion, relaxed 32 placings of 2 pairs of endings, and has a work of separation of 3.04 J/m² for this one, against its own bare slabs", "SiO₂ ends, before relaxing and in one cell of its face, in O, SiO at 0.7 Å, SiO at 1.2 Å, O at 1.9 Å", "ScRh₃ ends, before relaxing and in one cell of its face, in ScRh₃, ScRh₃ at 2.2 Å"], "other_endings": ["with SiO₂ ending in O, Si at 0.6 Å, O at 1.1 Å, O at 1.7 Å, the search's own cells rank 0.37 J/m² behind in the same DFT, and that pair was taken no further"], "bonding": "shortest distance across 2.04 Å (Sc–O, the film's atom first); contacts within 1.17 times their covalent radii and 0.7 Å of both atoms' shortest: Sc–O 7.6 per nm² at 2.04–2.62 Å, Rh–O 7.6 per nm² at 2.20–2.35 Å, Rh–Si 3.8 per nm² at 2.31 Å, Sc–Si 1.9 per nm² at 2.86 Å", "structure": {"cell_A": [[0.0, 5.383, 0.0], [-9.748, 0.0, 0.0], [0.0, 0.0, 48.0]], "symbols": "O Si O O O Si Si O O O Si O O O Si Si O O O Si O O O Si Si O O O Si O O O Si Si O O O Si O O O Si Si O O O Si O O O Si Si O O O Si O O O Si Si O O O Si O O O Si Si O O O Si O O O Si Si O O O Si O O O Si Si O O Sc Rh Rh Rh Sc Rh Rh Rh Sc Rh Rh Rh Sc Rh Rh Rh Sc Rh Rh Rh Sc Rh Rh Rh Sc Rh Rh Rh Sc Rh Rh Rh Sc Rh Rh Rh Sc Rh Rh Rh Sc Rh Rh Rh Sc Rh Rh Rh", "substrate_atoms": 90, "positions_from_the_learned_potential_A": [[-0.4, 4.51, 7.1], [-4.91, 3.75, 8.35], [-0.74, 2.42, 8.89], [-3.8, 4.2, 9.45], [-2.75, 1.18, 10.04], [-1.28, 1.79, 10.28], [-3.71, 5.38, 10.56], [-0.32, 0.6, 10.79], [-1.31, 2.97, 11.38], [-3.18, 4.76, 11.94], [-2.26, 3.58, 12.54], [-3.2, 2.4, 13.11], [-1.33, 4.19, 13.71], [-0.35, 1.19, 14.28], [-3.74, 1.79, 14.5], [-1.31, 0.0, 14.8], [-2.78, 0.6, 15.03], [-3.77, 2.98, 15.6], [-0.76, 4.78, 16.2], [-4.7, 3.59, 16.76], [-0.76, 2.4, 17.33], [-3.77, 4.19, 17.93], [-2.78, 1.19, 18.5], [-1.31, 1.79, 18.72], [-3.74, 0.0, 19.02], [-0.35, 0.6, 19.25], [-1.33, 2.98, 19.82], [-3.2, 4.78, 20.42], [-2.26, 3.59, 20.98], [-3.2, 2.4, 21.55], [-1.33, 4.19, 22.15], [-0.35, 1.19, 22.72], [-3.74, 1.79, 22.95], [-1.3, 5.38, 23.24], [-2.77, 0.61, 23.47], [-3.82, 2.95, 24.09], [-0.75, 4.77, 24.63], [-4.81, 3.56, 25.2], [-0.96, 2.34, 25.63], [-4.02, 4.0, 26.55], [-3.07, 1.03, 26.58], [-1.59, 1.58, 26.89], [-3.97, 5.35, 27.47], [-0.68, 0.28, 27.33], [-1.63, 2.6, 28.17], [-5.28, 4.51, 7.1], [-0.03, 3.75, 8.35], [-5.61, 2.42, 8.89], [-8.67, 4.2, 9.45], [-7.62, 1.18, 10.04], [-6.15, 1.79, 10.28], [-8.59, 5.38, 10.56], [-5.19, 0.6, 10.79], [-6.19, 2.97, 11.38], [-8.05, 4.76, 11.94], [-7.13, 3.58, 12.54], [-8.07, 2.4, 13.11], [-6.2, 4.19, 13.71], [-5.22, 1.19, 14.28], [-8.62, 1.79, 14.5], [-6.18, 0.0, 14.8], [-7.66, 0.6, 15.03], [-8.64, 2.98, 15.6], [-5.64, 4.78, 16.2], [-9.57, 3.59, 16.76], [-5.64, 2.4, 17.33], [-8.64, 4.19, 17.93], [-7.66, 1.19, 18.5], [-6.18, 1.79, 18.72], [-8.62, 0.0, 19.02], [-5.22, 0.6, 19.25], [-6.2, 2.98, 19.82], [-8.07, 4.78, 20.42], [-7.14, 3.59, 20.98], [-8.07, 2.4, 21.55], [-6.2, 4.19, 22.15], [-5.22, 1.19, 22.72], [-8.62, 1.79, 22.95], [-6.18, 0.01, 23.23], [-7.66, 0.6, 23.46], [-8.67, 2.96, 24.06], [-5.6, 4.84, 24.63], [-9.66, 3.51, 25.2], [-5.95, 2.46, 25.58], [-8.76, 3.95, 26.48], [-7.99, 1.06, 26.57], [-6.57, 1.76, 26.87], [-8.79, 5.29, 27.43], [-5.52, 0.6, 27.43], [-6.67, 2.66, 28.23], [-3.95, 3.96, 40.9], [-1.52, 5.31, 40.81], [-3.95, 1.27, 40.82], [-1.52, 2.61, 40.81], [-2.37, 1.27, 38.62], [-4.8, 5.29, 38.66], [-2.39, 3.96, 38.66], [-4.8, 2.62, 38.66], [-5.66, 1.27, 36.42], [-3.22, 2.61, 36.42], [-5.66, 3.96, 36.42], [-3.22, 5.3, 36.42], [-4.08, 3.97, 34.15], [-1.64, 5.29, 34.17], [-4.08, 1.28, 34.17], [-1.64, 2.6, 34.2], [-2.49, 1.27, 31.98], [-4.96, 5.29, 31.9], [-2.45, 3.95, 31.92], [-4.9, 2.57, 31.89], [-5.78, 1.23, 29.58], [-3.33, 2.57, 29.77], [-5.78, 3.95, 29.76], [-3.38, 5.26, 29.71], [-8.83, 1.27, 40.9], [-6.39, 2.62, 40.81], [-8.82, 3.96, 40.82], [-6.4, 5.3, 40.81], [-7.25, 3.96, 38.62], [-9.67, 2.6, 38.66], [-7.27, 1.27, 38.66], [-9.67, 5.31, 38.66], [-0.79, 3.96, 36.42], [-8.1, 5.3, 36.42], [-0.79, 1.27, 36.42], [-8.1, 2.61, 36.42], [-8.96, 1.27, 34.15], [-6.5, 2.62, 34.18], [-8.95, 3.96, 34.17], [-6.52, 5.31, 34.16], [-7.35, 3.95, 31.97], [-0.04, 2.68, 31.9], [-7.34, 1.26, 31.92], [-0.08, 5.31, 31.9], [-0.96, 4.04, 29.45], [-8.26, 5.3, 29.69], [-0.88, 1.31, 29.84], [-8.24, 2.64, 29.77]], "relaxed_positions_A": [[-0.4, 4.51, 7.1], [-4.91, 3.75, 8.35], [-0.74, 2.42, 8.89], [-3.8, 4.2, 9.45], [-2.75, 1.18, 10.04], [-1.28, 1.79, 10.28], [-3.71, 5.38, 10.56], [-0.32, 0.6, 10.79], [-1.31, 2.97, 11.38], [-3.18, 4.76, 11.94], [-2.26, 3.58, 12.54], [-3.2, 2.4, 13.11], [-1.33, 4.19, 13.71], [-0.35, 1.19, 14.28], [-3.74, 1.79, 14.5], [-1.31, 0.0, 14.8], [-2.78, 0.6, 15.03], [-3.77, 2.98, 15.6], [-0.76, 4.78, 16.2], [-4.7, 3.59, 16.76], [-0.76, 2.4, 17.33], [-3.77, 4.19, 17.93], [-2.78, 1.19, 18.5], [-1.31, 1.79, 18.72], [-3.74, 0.0, 19.02], [-0.35, 0.6, 19.25], [-1.33, 2.98, 19.82], [-3.2, 4.78, 20.42], [-2.26, 3.59, 20.98], [-3.2, 2.4, 21.55], [-1.33, 4.19, 22.15], [-0.35, 1.19, 22.72], [-3.74, 1.79, 22.95], [-1.3, 5.38, 23.24], [-2.78, 0.6, 23.46], [-3.81, 2.96, 24.08], [-0.75, 4.77, 24.64], [-4.8, 3.56, 25.2], [-0.94, 2.32, 25.61], [-4.01, 3.99, 26.55], [-3.04, 1.01, 26.55], [-1.57, 1.58, 26.89], [-3.92, 5.35, 27.48], [-0.64, 0.31, 27.38], [-1.64, 2.62, 28.15], [-5.28, 4.51, 7.1], [-0.03, 3.75, 8.35], [-5.61, 2.42, 8.89], [-8.67, 4.2, 9.45], [-7.62, 1.18, 10.04], [-6.15, 1.79, 10.28], [-8.59, 5.38, 10.56], [-5.19, 0.6, 10.79], [-6.19, 2.97, 11.38], [-8.05, 4.76, 11.94], [-7.13, 3.58, 12.54], [-8.07, 2.4, 13.11], [-6.2, 4.19, 13.71], [-5.22, 1.19, 14.28], [-8.62, 1.79, 14.5], [-6.18, 0.0, 14.8], [-7.66, 0.6, 15.03], [-8.64, 2.98, 15.6], [-5.64, 4.78, 16.2], [-9.57, 3.59, 16.76], [-5.64, 2.4, 17.33], [-8.64, 4.19, 17.93], [-7.66, 1.19, 18.5], [-6.18, 1.79, 18.72], [-8.62, 0.0, 19.02], [-5.22, 0.6, 19.25], [-6.2, 2.98, 19.82], [-8.07, 4.78, 20.42], [-7.14, 3.59, 20.98], [-8.07, 2.4, 21.55], [-6.2, 4.19, 22.15], [-5.22, 1.19, 22.72], [-8.62, 1.79, 22.95], [-6.18, 0.01, 23.23], [-7.66, 0.6, 23.45], [-8.66, 2.97, 24.05], [-5.6, 4.84, 24.63], [-9.65, 3.5, 25.2], [-5.93, 2.45, 25.57], [-8.77, 3.93, 26.49], [-7.95, 1.01, 26.53], [-6.55, 1.73, 26.86], [-8.75, 5.27, 27.44], [-5.48, 0.6, 27.43], [-6.68, 2.64, 28.21], [-3.95, 3.96, 40.9], [-1.52, 5.32, 40.81], [-3.94, 1.27, 40.81], [-1.52, 2.61, 40.81], [-2.37, 1.27, 38.62], [-4.79, 5.3, 38.65], [-2.39, 3.96, 38.65], [-4.8, 2.63, 38.65], [-5.66, 1.27, 36.41], [-3.22, 2.62, 36.41], [-5.66, 3.96, 36.41], [-3.22, 5.31, 36.41], [-4.09, 3.97, 34.15], [-1.65, 5.31, 34.16], [-4.08, 1.28, 34.17], [-1.64, 2.62, 34.17], [-2.52, 1.27, 31.96], [-4.99, 5.3, 31.91], [-2.48, 3.96, 31.92], [-4.94, 2.58, 31.9], [-5.78, 1.22, 29.56], [-3.34, 2.57, 29.76], [-5.82, 3.94, 29.76], [-3.41, 5.23, 29.72], [-8.82, 1.27, 40.9], [-6.39, 2.62, 40.81], [-8.82, 3.96, 40.81], [-6.39, 5.3, 40.81], [-7.24, 3.97, 38.62], [-9.67, 2.61, 38.65], [-7.26, 1.27, 38.65], [-9.67, 5.32, 38.65], [-0.78, 3.96, 36.41], [-8.09, 5.31, 36.41], [-0.78, 1.27, 36.41], [-8.09, 2.62, 36.41], [-8.96, 1.27, 34.16], [-6.51, 2.62, 34.17], [-8.94, 3.95, 34.17], [-6.53, 5.31, 34.16], [-7.38, 3.95, 31.94], [-0.08, 2.68, 31.9], [-7.38, 1.26, 31.92], [-0.1, 5.31, 31.91], [-0.98, 4.08, 29.42], [-8.28, 5.32, 29.71], [-0.91, 1.32, 29.85], [-8.25, 2.63, 29.76]], "largest_force_eV_per_A": 0.075}, "notes_on_the_results": {"warnings": ["Alone, the slab of SiO₂ has states deep in its gap, as a face that isn't fully reconstructed does. Its bare levels, the dipole and the work may therefore be far from a real surface's, and so may the line-up where the crystals hardly bond.", "Alone, the slab of SiO₂ has rearranged, moving an atom of O by 2.5 Å. Its bare levels are that slab's, and the work is measured against it.", "The method joins the film to the table's slab again only where under 0.5 J/m² of work is left, so this joined cell is the search's own, and may not be the lowest. A lower one would have a higher work, and could have another line-up and dipole.", "The comparison with measurements had each search's own bare slabs and joined cell, so it doesn't test a work that is found this way."]}, "run_times": ["structure search with the learned potential PET-MAD and D3 (138 atoms): 484 s on 16 vCPUs (AMD EPYC).", "r²SCAN+rVV10 potentials and edges of a bulk crystal in our DFT code (9 atoms): 8 s on 16 vCPUs (AMD EPYC).", "HSE06 band edges of a bulk crystal in our DFT code (9 atoms): 16 s on 16 vCPUs (AMD EPYC).", "r²SCAN+rVV10 relaxation of a slab in our DFT code, 5 runs (48 to 138 atoms): 46 to 286 s each on 16 vCPUs (AMD EPYC).", "r²SCAN+rVV10 single point of a slab in our DFT code, 5 runs (48 to 138 atoms): 65 to 333 s each on 16 vCPUs (AMD EPYC, Intel Xeon).", "r²SCAN+rVV10 single point of the table's slab in our DFT code (90 atoms): 75 s on 16 vCPUs (Intel Xeon).", "HSE06 band edges of SiO₂, at listed points and over the zone, in our DFT code (9 atoms): 8 s on 16 vCPUs (AMD EPYC)."]}